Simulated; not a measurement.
{"formula": "SrMgIr2Si", "space_group": "P4/nmm", "property": "plasma frequency and Fermi velocity", "method": {"name": "r²SCAN", "program": "The DFT code and BoltzTraP2 26.3.1", "known_error": "In our tests on 28 metals, its plasma frequencies missed the measured ones by 13% in the median and were mostly too high, most of all in the magnets Fe and FeSn, at 1.7 and 2.6 times the measured."}, "notes": ["BoltzTraP2 interpolated the bands from 126 irreducible k-points. The sums over the Fermi surface are at 300 K, without spin–orbit coupling. The plasma frequency is Drude's, unscreened. All electrons are taken to have one mean free path λ, which isn't calculated. Correlations that make electrons heavier are left out."], "values": {"plasma_frequency_eV": 3.43, "rms_fermi_velocity_1e5_m_per_s": 6.21, "resistivity_times_mean_free_path_1e-16_ohm_m2": 26.8, "lowest_plasma_frequency_eV": 2.57, "highest_plasma_frequency_eV": 4.71, "resistivity_times_mean_free_path_along_best_axis_1e-16_ohm_m2": 15.2, "resistivity_times_mean_free_path_along_worst_axis_1e-16_ohm_m2": 43.4}, "structure": {"origin_choice": 2, "cell": {"a": 4.197, "c": 10.661}, "sites": [["Sr", "2c", 0.25, 0.25, 0.2554], ["Mg", "2a", 0.75, 0.25, 0], ["Ir", "2b", 0.75, 0.25, 0.5], ["Ir", "2c", 0.25, 0.25, 0.8372], ["Si", "2c", 0.25, 0.25, 0.6133]], "relaxed_in": "r²SCAN", "starting_structure": "a guess, made by putting other elements into another crystal's structure, and relaxing or resizing it with learned potentials"}, "ground_state": {"method": "r²SCAN", "program": "dft", "energy_above_hull_meV_per_atom": 0, "magnetic_order": "none"}, "notes_on_the_results": {"notes": ["The plasma frequency is 2.57 eV in the ab plane and 4.71 along c, with a root mean square of 3.43. On their own k-mesh, these sums have 0.22 states per eV and atom at the Fermi level.", "The resistivity times λ is 43.4 × 10⁻¹⁶ Ω m² in the ab plane and 15.2 along c, with a harmonic mean of 26.8."]}, "run_times": {"this_property": ["r²SCAN single point with band energies (10 atoms, 256 k-points, bands at 50 k-points): 16 s on 4 vCPUs (AMD EPYC).", "r²SCAN single point with band energies, 2 runs (10 atoms, 256 k-points): 8 s (bands at 126 k-points) and 15 s (bands at 320 k-points) on 16 vCPUs (AMD EPYC).", "BoltzTraP2, band interpolation and Boltzmann transport, 2 runs (10 atoms, 7 bands): 4 s (50 irreducible k-points) and 4 s (126 irreducible k-points) on 4 vCPUs (Intel Xeon).", "Together these used 7.7 vCPU-minutes."]}}